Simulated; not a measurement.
{"series": "Covers on the 0.64 nm (110) film of IrAl (CsCl type)", "what_changes": "the element on its upper face, at 7.9 atoms per nm²", "about": "These values are gathered from the members' own records, and the series may have further members that aren't given here. A pair of members is compared in the methods that have both. The methods disagree on it if two put it in opposite orders, each by more than any stated margin, and it's otherwise too close to tell if one is within that margin. Signs are counted likewise. A percentage is null where the mean size is within the margin. Agreement between methods doesn't show that they're right.", "quantities": [{"quantity": "the change in the ballistic conductance along [001], in % of the bare film's", "methods_and_checks": ["Plane-wave DFT in VASP, for perfect, free-standing cuts through the crystal, relaxed in r²SCAN, and scaled to each other method's lattice. The cover has one atom in each repeat of the bare film, or 7.9 per nm². It's perfectly ordered, so it changes the bands but scatters nothing. Its atoms lie 3.0 Å apart, in rows that are 4.2 Å apart and run at 0° to [001] and 90° to [1-10]. PBEsol+SOC has spin–orbit coupling. Sizes are nominal. The ballistic conductance counts the open channels at 300 K, and isn't a resistivity. It hasn't been checked against measurements."], "members": [{"member": "Cl", "note": "Cl atoms this close in their rows probably repel one another, so they bind more weakly than in a sparser cover, and their overlap may be much of the change in conductance.", "r²SCAN": -20.0, "PBEsol": -20.0, "RPBE": -20.0, "PBEsol+SOC": -19.0}, {"member": "F", "r²SCAN": -19.0, "PBEsol": -20.0, "RPBE": -19.0, "PBEsol+SOC": -19.0}, {"member": "H", "r²SCAN": -14.0, "PBEsol": -15.0, "RPBE": -15.0, "PBEsol+SOC": -14.0}, {"member": "N", "note": "In r²SCAN the cover is unstable to its molecules at this coverage.", "r²SCAN": -10.0, "PBEsol": -8.0, "RPBE": -8.0, "PBEsol+SOC": -19.0}, {"member": "O", "r²SCAN": -17.0, "PBEsol": -17.0, "RPBE": -17.0, "PBEsol+SOC": -15.0}], "agreement": {"margin": 3.0, "all methods": {"on_each_member's_sign": {"agree": 5, "disagree": 0}, "on_each_pair's_order": {"agree": 2, "disagree": 2, "too_close_to_tell": 6}}, "PBEsol against r²SCAN": {"on_each_member's_sign": {"agree": 5, "disagree": 0}, "on_each_pair's_order": {"agree": 6, "disagree": 0, "too_close_to_tell": 4}, "mean_difference": 0.0, "mean_absolute_difference_as_percent_of_the_mean_size": 5.0, "mean_absolute_difference_in_changes_between_members_as_percent_of_their_mean_size": 28.0}, "RPBE against r²SCAN": {"on_each_member's_sign": {"agree": 5, "disagree": 0}, "on_each_pair's_order": {"agree": 6, "disagree": 0, "too_close_to_tell": 4}, "mean_difference": 0.2, "mean_absolute_difference_as_percent_of_the_mean_size": 3.8, "mean_absolute_difference_in_changes_between_members_as_percent_of_their_mean_size": 24.0}, "PBEsol+SOC against r²SCAN": {"on_each_member's_sign": {"agree": 5, "disagree": 0}, "on_each_pair's_order": {"agree": 2, "disagree": 2, "too_close_to_tell": 6}, "mean_difference": -1.2, "mean_absolute_difference_as_percent_of_the_mean_size": 15.0, "mean_absolute_difference_in_changes_between_members_as_percent_of_their_mean_size": 92.0}}}, {"quantity": "the change in the ballistic conductance along [1-10], in % of the bare film's", "methods_and_checks": ["Plane-wave DFT in VASP, for perfect, free-standing cuts through the crystal, relaxed in r²SCAN, and scaled to each other method's lattice. The cover has one atom in each repeat of the bare film, or 7.9 per nm². It's perfectly ordered, so it changes the bands but scatters nothing. Its atoms lie 3.0 Å apart, in rows that are 4.2 Å apart and run at 0° to [001] and 90° to [1-10]. PBEsol+SOC has spin–orbit coupling. Sizes are nominal. The ballistic conductance counts the open channels at 300 K, and isn't a resistivity. It hasn't been checked against measurements."], "members": [{"member": "Cl", "note": "Cl atoms this close in their rows probably repel one another, so they bind more weakly than in a sparser cover, and their overlap may be much of the change in conductance.", "r²SCAN": -48.0, "PBEsol": -52.0, "RPBE": -51.0, "PBEsol+SOC": -34.0}, {"member": "F", "r²SCAN": -45.0, "PBEsol": -46.0, "RPBE": -48.0, "PBEsol+SOC": -28.0}, {"member": "H", "r²SCAN": -37.0, "PBEsol": -39.0, "RPBE": -39.0, "PBEsol+SOC": -15.0}, {"member": "N", "note": "In r²SCAN the cover is unstable to its molecules at this coverage.", "r²SCAN": -20.0, "PBEsol": -20.0, "RPBE": -20.0, "PBEsol+SOC": 5.0}, {"member": "O", "r²SCAN": -44.0, "PBEsol": -44.0, "RPBE": -44.0, "PBEsol+SOC": -29.0}], "agreement": {"margin": 3.0, "all methods": {"on_each_member's_sign": {"agree": 4, "disagree": 1}, "on_each_pair's_order": {"agree": 8, "disagree": 0, "too_close_to_tell": 2}}, "PBEsol against r²SCAN": {"on_each_member's_sign": {"agree": 5, "disagree": 0}, "on_each_pair's_order": {"agree": 8, "disagree": 0, "too_close_to_tell": 2}, "mean_difference": -1.4, "mean_absolute_difference_as_percent_of_the_mean_size": 3.6, "mean_absolute_difference_in_changes_between_members_as_percent_of_their_mean_size": 15.6}, "RPBE against r²SCAN": {"on_each_member's_sign": {"agree": 5, "disagree": 0}, "on_each_pair's_order": {"agree": 8, "disagree": 0, "too_close_to_tell": 2}, "mean_difference": -1.6, "mean_absolute_difference_as_percent_of_the_mean_size": 4.1, "mean_absolute_difference_in_changes_between_members_as_percent_of_their_mean_size": 14.1}, "PBEsol+SOC against r²SCAN": {"on_each_member's_sign": {"agree": 4, "disagree": 1}, "on_each_pair's_order": {"agree": 8, "disagree": 0, "too_close_to_tell": 2}, "mean_difference": 18.6, "mean_absolute_difference_as_percent_of_the_mean_size": 47.9, "mean_absolute_difference_in_changes_between_members_as_percent_of_their_mean_size": 45.3}}}]}